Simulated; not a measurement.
{"material": "R-3m CsICl₂(11-20) on I4₁/amd HfSiO₄(101)", "family": "junctions of semiconductors and insulators", "design": {"substrate": "HfSiO4", "film": "CsICl2", "fit": 1}, "method": "One abrupt interface between two stoichiometric slabs in vacuum, at 0 K, with the film strained to the substrate. Indices are on the axes of each space group's standard setting. Each crystal was relaxed beforehand in r²SCAN+rVV10 in VASP. The learned potential PET-MAD ranked its faces and endings, and with D3 chose the arrangement, and but for magnetic metals and some other magnets set the film's thinning and inner displacements and each slab's far face, which DFT holds as they are. r²SCAN+rVV10 in our DFT code (PAW, 480 eV, dipole correction) relaxed up to 6 Å on each side of the interface, and the same atoms of each slab alone, for up to three pairs of endings. The values are those of the pair with the highest work of separation less the cost of its two cuts, which is the potential's less what the bare slabs gain in DFT. Band edges are those of the unstrained bulk crystals in HSE06, plus any spin–orbit shift from r²SCAN in VASP, lined up by the atoms' potentials in each slab's middle, and followed to the interface along any field there.", "check_against_measurements": {"summary": "The valence offsets were compared with published measurements on 103 pairs, whatever face was measured, and the conduction offsets on 40, many of them derived from measured gaps. They were 0.91 and 0.93 eV off (root mean square). Half of the valence offsets were within 0.38 eV, but 19 missed by over 1 eV, and the worst by 3.9 eV. Sorted afterwards, those with a face that is said to be made neutral by a partly filled plane, or with a warning of a field, did no better than predicting no change, and those with a gap of over 6 eV were about 1.2 eV off. The work and the dipole are unchecked. About a fifth of the library was added after this comparison: most of its magnets, ordered alloys and semimetals, every crystal of over 24 atoms, and those with Pr, Nd or a noble gas.", "properties": {"valence offset": {"bar": "missed, with a mean error in a change of 0.92 eV, against a bar of 0.35 and 1.76 for predicting no change", "least_change_taken_as_resolved": "0.95 eV"}, "conduction offset": {"bar": "missed, with a mean error in a change of 0.70 eV, against a bar of 0.35 and 1.42 for predicting no change", "least_change_taken_as_resolved": "0.95 eV"}}}, "warnings": ["Nothing tests how far the two crystals would react in time, or whether this interface could be grown. Other faces, endings or oxygen contents can give very different values."], "caution": "Some of these results are doubtful; see the notes after them.", "substrate": {"formula": "HfSiO4", "space_group": "I4_1/amd", "lattice_lengths_A": [6.557, 6.557, 5.963], "face": "(101)", "cells_in_the_ending": 1, "outer_planes_before_relaxing": "Hf, O₃ at 0.4 Å, SiO at 1.1 Å, SiO at 2.2 Å", "on_the_relaxed_bare_face": "each element's outermost atom lies at a depth of 0.0 Å for O, 0.2 Å for Hf and 0.8 Å for Si", "hse06_gap_eV": 7.29, "r2scan_rvv10_gap_without_spin_orbit_coupling_eV": 6.06, "spin_orbit_coupling_included": true, "bare_ionisation_energy_eV": 7.26, "bare_electron_affinity_eV": -0.03}, "film": {"formula": "CsICl2", "space_group": "R-3m", "lattice_lengths_A": [6.236, 6.236, 12.248], "face": "(11-20)", "cells_in_the_ending": 1, "outer_planes_before_relaxing": "CsICl₂, CsICl₂ at 3.1 Å", "on_the_relaxed_bare_face": "each element's outermost atom lies at a depth of 0.0 Å for I, 0.0 Å for Cl and 0.4 Å for Cs", "note": "The lattice lengths are the unstrained crystal's, and the bare levels the strained film's.", "hse06_gap_eV": 3.21, "r2scan_rvv10_gap_without_spin_orbit_coupling_eV": 2.47, "spin_orbit_coupling_included": true, "bare_ionisation_energy_eV": 6.59, "bare_electron_affinity_eV": 3.38}, "fit": "2 cells of CsICl₂(11-20) on 3 of HfSiO₄(101), with [1-102] along [10-1], in 87.2 Å² and 228 atoms; the film is strained by −0.1% and −1.1% in the plane and +0.4% along its normal", "values": {"valence_offset_eV": 0.23, "conduction_offset_eV": -3.86, "work_of_separation_J_per_m2": 0.69, "shortest_distance_across_A": 2.62, "interface_dipole_eV": -0.44, "alignment": "straddling (type I), with the lower conduction edge in CsICl₂ and the higher valence edge in CsICl₂"}, "standard_errors": {}, "definitions": {"valence_offset_eV": "The film's valence edge less the substrate's.", "conduction_offset_eV": "The film's conduction edge less the substrate's.", "work_of_separation_J_per_m2": "The energy to part the interface into two relaxed slabs, with the film still strained.", "shortest_distance_across_A": "The shortest distance between an atom of the substrate and one of the film.", "interface_dipole_eV": "How far joining raises the film's levels against the substrate's, from where a common vacuum level puts them."}, "search": ["the learned potential PET-MAD, with D3's dispersion, relaxed 32 placings, and has a work of separation of 0.71 J/m² for this one", "HfSiO₄ ends, before relaxing and in one cell of its face, in Hf, O₃ at 0.4 Å, SiO at 1.1 Å, SiO at 2.2 Å", "CsICl₂ ends, before relaxing and in one cell of its face, in CsICl₂, CsICl₂ at 3.1 Å"], "other_endings": [], "bonding": "shortest distance across 2.62 Å (Cl–Hf, the film's atom first); contacts within 1.17 times their covalent radii and 0.7 Å of both atoms' shortest: Cl–Hf 3.4 per nm² at 2.62–2.74 Å, Cs–O 5.7 per nm² at 2.89–3.28 Å, Cs–Si 1.1 per nm² at 3.58 Å", "structure": {"cell_A": [[7.125, 5.271, 0.0], [-9.412, 5.271, 0.0], [0.0, 0.0, 53.76]], "symbols": "Hf O O O O Si Si O O O O Hf Hf O O O O Si Si O O O O Hf Hf O O O O Si Si O O O O Hf Hf O O O O Si Si O O O O Hf Hf O O O O Si Si O O O O Hf Hf O O O O Si Si O O O O Hf Hf O O O O Si Si O O O O Hf Hf O O O O Si Si O O O O Hf Hf O O O O Si Si O O O O Hf Hf O O O O Si Si O O O O Hf Hf O O O O Si Si O O O O Hf Hf O O O O Si Si O O O O Hf Hf O O O O Si Si O O O O Hf Hf O O O O Si Si O O O O Hf Hf O O O O Si Si O O O O Hf Cs I Cl Cl Cs I Cl Cl Cs I Cl Cl Cs I Cl Cl Cs I Cl Cl Cs I Cl Cl Cs I Cl Cl Cs I Cl Cl Cs I Cl Cl Cs I Cl Cl Cs I Cl Cl Cs I Cl Cl", "substrate_atoms": 180, "positions_from_the_learned_potential_A": [[0.6, 8.6, 7.34], [-7.89, 4.77, 7.17], [1.58, 6.87, 7.17], [-1.02, 7.4, 7.63], [-4.96, 4.49, 7.99], [-3.62, 5.48, 7.91], [-0.95, 7.46, 9.21], [0.39, 8.45, 9.35], [-3.5, 5.57, 9.59], [-2.21, 8.04, 10.02], [-0.76, 6.08, 10.02], [-5.21, 4.31, 10.3], [-2.51, 6.3, 11.38], [1.57, 7.81, 11.73], [-7.0, 4.49, 11.73], [-4.25, 5.02, 11.99], [-1.04, 7.39, 12.48], [0.26, 8.35, 12.5], [-4.11, 5.12, 13.6], [-2.8, 6.08, 13.62], [0.4, 8.45, 14.11], [0.1, 5.66, 14.4], [-2.35, 8.98, 14.4], [-1.35, 7.16, 14.7], [-5.72, 3.93, 15.81], [-1.66, 5.42, 16.11], [-3.1, 7.37, 16.11], [-0.35, 7.9, 16.4], [-4.27, 5.0, 16.89], [-2.96, 5.96, 16.91], [-0.21, 8.0, 18.01], [-6.03, 3.7, 18.03], [-2.82, 6.07, 18.52], [-1.51, 8.55, 18.81], [-0.07, 6.6, 18.81], [-4.58, 4.77, 19.12], [-1.82, 6.81, 20.22], [-4.88, 3.03, 20.53], [-6.33, 4.99, 20.53], [-3.57, 5.51, 20.81], [-0.37, 7.89, 21.3], [-6.19, 3.58, 21.32], [-3.43, 5.62, 22.42], [-2.13, 6.58, 22.44], [-6.06, 3.68, 22.94], [0.77, 6.16, 23.19], [-1.69, 9.47, 23.19], [-0.66, 7.67, 23.55], [-5.07, 4.41, 24.63], [-0.95, 5.93, 24.91], [-2.4, 7.89, 24.92], [0.34, 8.4, 25.32], [-3.56, 5.52, 25.57], [-2.24, 6.5, 25.72], [0.47, 8.49, 26.98], [-5.32, 4.22, 26.96], [-2.15, 6.55, 27.3], [-0.76, 9.17, 27.76], [0.77, 7.12, 27.76], [-3.78, 5.39, 27.65], [-4.91, 8.6, 7.34], [3.13, 4.77, 7.17], [-3.93, 6.87, 7.17], [-6.54, 7.4, 7.63], [6.06, 4.49, 7.99], [-9.13, 5.48, 7.91], [2.95, 2.19, 9.21], [4.29, 3.17, 9.35], [0.4, 0.3, 9.59], [1.69, 2.77, 10.02], [-6.28, 6.08, 10.02], [5.82, 4.31, 10.3], [1.39, 1.03, 11.38], [-3.94, 7.81, 11.73], [4.03, 4.49, 11.73], [6.78, 5.02, 11.99], [-6.55, 7.39, 12.48], [4.16, 3.08, 12.5], [6.92, 5.12, 13.6], [1.1, 0.81, 13.62], [4.3, 3.18, 14.11], [-5.41, 5.66, 14.4], [1.55, 3.71, 14.4], [2.55, 1.89, 14.7], [5.31, 3.93, 15.81], [-7.17, 5.42, 16.11], [0.8, 2.1, 16.11], [3.55, 2.63, 16.4], [-2.65, 10.27, 16.89], [0.94, 0.69, 16.91], [3.69, 2.73, 18.01], [5.0, 3.7, 18.03], [1.08, 0.8, 18.52], [2.39, 3.28, 18.81], [-5.58, 6.6, 18.81], [6.45, 4.77, 19.12], [2.08, 1.54, 20.22], [-3.27, 8.31, 20.53], [4.7, 4.99, 20.53], [0.33, 0.24, 20.81], [-5.88, 7.89, 21.3], [4.84, 3.58, 21.32], [0.47, 0.35, 22.42], [1.77, 1.31, 22.44], [4.97, 3.68, 22.93], [-4.75, 6.16, 23.19], [2.21, 4.2, 23.2], [-6.17, 7.67, 23.56], [5.95, 4.41, 24.63], [-6.47, 5.94, 24.93], [1.49, 2.62, 24.93], [4.23, 3.15, 25.29], [-9.07, 5.5, 25.58], [-7.76, 6.49, 25.74], [4.35, 3.23, 26.95], [5.69, 4.22, 26.92], [-7.69, 6.54, 27.33], [3.07, 3.9, 27.67], [-4.79, 7.09, 27.65], [-9.29, 5.33, 27.69], [-1.01, 3.33, 7.34], [-2.38, 4.77, 7.17], [-0.03, 1.6, 7.17], [-2.64, 2.13, 7.63], [0.55, 4.49, 7.99], [1.89, 5.48, 7.91], [-2.56, 2.19, 9.21], [-1.22, 3.17, 9.35], [2.02, 5.57, 9.59], [-3.82, 2.77, 10.02], [4.75, 6.08, 10.02], [0.31, 4.31, 10.3], [3.0, 6.3, 11.38], [-0.04, 2.54, 11.73], [-1.49, 4.49, 11.73], [1.27, 5.02, 11.99], [-2.65, 2.11, 12.48], [-1.35, 3.08, 12.5], [1.41, 5.12, 13.6], [2.71, 6.08, 13.62], [-1.21, 3.18, 14.11], [5.61, 5.66, 14.4], [-3.97, 3.71, 14.4], [-2.96, 1.89, 14.7], [-0.21, 3.93, 15.81], [3.85, 5.42, 16.11], [2.41, 7.37, 16.11], [-1.96, 2.63, 16.4], [1.25, 5.0, 16.89], [2.55, 5.96, 16.91], [-1.82, 2.73, 18.01], [-0.51, 3.7, 18.03], [2.69, 6.07, 18.52], [-3.12, 3.28, 18.81], [-1.68, 1.33, 18.81], [0.94, 4.77, 19.12], [3.69, 6.81, 20.22], [0.63, 3.03, 20.53], [-0.81, 4.99, 20.53], [1.94, 5.51, 20.81], [-1.98, 2.61, 21.3], [-0.68, 3.58, 21.32], [2.08, 5.62, 22.42], [3.38, 6.58, 22.44], [-0.55, 3.68, 22.93], [-0.85, 0.89, 23.19], [-3.3, 4.2, 23.19], [-2.28, 2.39, 23.55], [0.44, 4.4, 24.62], [4.55, 5.94, 24.93], [-4.02, 2.62, 24.94], [-1.27, 3.13, 25.29], [1.93, 5.54, 25.59], [3.26, 6.5, 25.74], [-1.16, 3.21, 26.95], [0.16, 4.22, 26.92], [3.34, 6.54, 27.33], [-2.43, 3.87, 27.68], [-0.88, 1.83, 27.71], [1.69, 5.33, 27.66], [1.94, 3.79, 46.23], [-3.99, 2.47, 46.59], [-6.23, 5.8, 46.56], [0.67, 7.05, 46.54], [-1.63, 1.15, 43.35], [-5.12, 7.74, 43.24], [2.07, 5.69, 43.25], [1.81, 1.88, 43.25], [1.95, 3.78, 40.13], [-3.97, 2.46, 40.13], [-6.18, 5.65, 40.13], [0.67, 7.19, 40.13], [-1.61, 1.15, 36.99], [-5.11, 7.74, 36.99], [2.08, 5.65, 37.0], [1.81, 1.91, 36.99], [1.98, 3.7, 33.9], [-4.02, 2.42, 33.65], [-6.11, 5.59, 33.82], [0.63, 7.01, 33.67], [-2.7, 1.98, 30.01], [4.47, 3.35, 30.66], [1.5, 5.36, 30.36], [2.48, 2.01, 30.75], [-2.77, 6.43, 46.23], [-8.69, 5.11, 46.59], [-1.52, 3.17, 46.56], [5.38, 4.41, 46.54], [-6.33, 3.78, 43.35], [-0.41, 5.1, 43.24], [-2.64, 8.32, 43.25], [-2.9, 4.52, 43.25], [-2.76, 6.42, 40.13], [-8.67, 5.1, 40.13], [-1.48, 3.02, 40.13], [5.38, 4.55, 40.13], [-6.32, 3.78, 36.99], [-0.41, 5.1, 36.99], [-2.62, 8.29, 37.0], [-2.89, 4.55, 36.99], [-2.82, 6.5, 33.97], [-8.63, 5.12, 33.88], [-1.58, 3.12, 33.57], [5.43, 4.63, 34.0], [0.42, 8.92, 30.65], [-1.04, 5.39, 30.4], [-2.6, 10.24, 30.21], [-3.67, 5.29, 30.32]], "relaxed_positions_A": [[0.6, 8.6, 7.34], [-7.89, 4.77, 7.17], [1.58, 6.87, 7.17], [-1.02, 7.4, 7.63], [-4.96, 4.49, 7.99], [-3.62, 5.48, 7.91], [-0.95, 7.46, 9.21], [0.39, 8.45, 9.35], [-3.5, 5.57, 9.59], [-2.21, 8.04, 10.02], [-0.76, 6.08, 10.02], [-5.21, 4.31, 10.3], [-2.51, 6.3, 11.38], [1.57, 7.81, 11.73], [-7.0, 4.49, 11.73], [-4.25, 5.02, 11.99], [-1.04, 7.39, 12.48], [0.26, 8.35, 12.5], [-4.11, 5.12, 13.6], [-2.8, 6.08, 13.62], [0.4, 8.45, 14.11], [0.1, 5.66, 14.4], [-2.35, 8.98, 14.4], [-1.35, 7.16, 14.7], [-5.72, 3.93, 15.81], [-1.66, 5.42, 16.11], [-3.1, 7.37, 16.11], [-0.35, 7.9, 16.4], [-4.27, 5.0, 16.89], [-2.96, 5.96, 16.91], [-0.21, 8.0, 18.01], [-6.03, 3.7, 18.03], [-2.82, 6.07, 18.52], [-1.51, 8.55, 18.81], [-0.07, 6.6, 18.81], [-4.58, 4.77, 19.12], [-1.82, 6.81, 20.22], [-4.88, 3.03, 20.53], [-6.33, 4.99, 20.53], [-3.57, 5.51, 20.81], [-0.37, 7.89, 21.3], [-6.19, 3.58, 21.32], [-3.43, 5.62, 22.42], [-2.13, 6.58, 22.44], [-6.06, 3.67, 22.94], [0.77, 6.16, 23.2], [-1.68, 9.47, 23.2], [-0.67, 7.66, 23.54], [-5.07, 4.41, 24.62], [-0.96, 5.92, 24.92], [-2.41, 7.89, 24.92], [0.34, 8.39, 25.34], [-3.57, 5.52, 25.58], [-2.24, 6.5, 25.72], [0.47, 8.48, 26.99], [-5.33, 4.21, 27.0], [-2.15, 6.55, 27.31], [-0.77, 9.16, 27.77], [0.77, 7.12, 27.8], [-3.79, 5.39, 27.65], [-4.91, 8.6, 7.34], [3.13, 4.77, 7.17], [-3.93, 6.87, 7.17], [-6.54, 7.4, 7.63], [6.06, 4.49, 7.99], [-9.13, 5.48, 7.91], [2.95, 2.19, 9.21], [4.29, 3.17, 9.35], [0.4, 0.3, 9.59], [1.69, 2.77, 10.02], [-6.28, 6.08, 10.02], [5.82, 4.31, 10.3], [1.39, 1.03, 11.38], [-3.94, 7.81, 11.73], [4.03, 4.49, 11.73], [6.78, 5.02, 11.99], [-6.55, 7.39, 12.48], [4.16, 3.08, 12.5], [6.92, 5.12, 13.6], [1.1, 0.81, 13.62], [4.3, 3.18, 14.11], [-5.41, 5.66, 14.4], [1.55, 3.71, 14.4], [2.55, 1.89, 14.7], [5.31, 3.93, 15.81], [-7.17, 5.42, 16.11], [0.8, 2.1, 16.11], [3.55, 2.63, 16.4], [-2.65, 10.27, 16.89], [0.94, 0.69, 16.91], [3.69, 2.73, 18.01], [5.0, 3.7, 18.03], [1.08, 0.8, 18.52], [2.39, 3.28, 18.81], [-5.58, 6.6, 18.81], [6.45, 4.77, 19.12], [2.08, 1.54, 20.22], [-3.27, 8.31, 20.53], [4.7, 4.99, 20.53], [0.33, 0.24, 20.81], [-5.88, 7.89, 21.3], [4.84, 3.58, 21.32], [0.47, 0.35, 22.42], [1.77, 1.31, 22.44], [4.97, 3.68, 22.94], [-4.75, 6.16, 23.2], [2.21, 4.2, 23.21], [-6.18, 7.66, 23.55], [5.95, 4.41, 24.62], [-6.47, 5.93, 24.94], [1.49, 2.61, 24.93], [4.22, 3.14, 25.3], [-9.08, 5.5, 25.59], [-7.76, 6.49, 25.74], [4.34, 3.23, 26.96], [5.68, 4.21, 26.94], [-7.7, 6.54, 27.33], [3.08, 3.91, 27.68], [-4.8, 7.09, 27.67], [-9.3, 5.33, 27.69], [-1.01, 3.33, 7.34], [-2.38, 4.77, 7.17], [-0.03, 1.6, 7.17], [-2.64, 2.13, 7.63], [0.55, 4.49, 7.99], [1.89, 5.48, 7.91], [-2.56, 2.19, 9.21], [-1.22, 3.17, 9.35], [2.02, 5.57, 9.59], [-3.82, 2.77, 10.02], [4.75, 6.08, 10.02], [0.31, 4.31, 10.3], [3.0, 6.3, 11.38], [-0.04, 2.54, 11.73], [-1.49, 4.49, 11.73], [1.27, 5.02, 11.99], [-2.65, 2.11, 12.48], [-1.35, 3.08, 12.5], [1.41, 5.12, 13.6], [2.71, 6.08, 13.62], [-1.21, 3.18, 14.11], [5.61, 5.66, 14.4], [-3.97, 3.71, 14.4], [-2.96, 1.89, 14.7], [-0.21, 3.93, 15.81], [3.85, 5.42, 16.11], [2.41, 7.37, 16.11], [-1.96, 2.63, 16.4], [1.25, 5.0, 16.89], [2.55, 5.96, 16.91], [-1.82, 2.73, 18.01], [-0.51, 3.7, 18.03], [2.69, 6.07, 18.52], [-3.12, 3.28, 18.81], [-1.68, 1.33, 18.81], [0.94, 4.77, 19.12], [3.69, 6.81, 20.22], [0.63, 3.03, 20.53], [-0.81, 4.99, 20.53], [1.94, 5.51, 20.81], [-1.98, 2.61, 21.3], [-0.68, 3.58, 21.32], [2.08, 5.62, 22.42], [3.38, 6.58, 22.44], [-0.55, 3.67, 22.94], [-0.85, 0.89, 23.2], [-3.3, 4.2, 23.2], [-2.28, 2.39, 23.54], [0.44, 4.4, 24.61], [4.54, 5.93, 24.93], [-4.02, 2.62, 24.94], [-1.28, 3.12, 25.3], [1.92, 5.54, 25.6], [3.26, 6.5, 25.74], [-1.17, 3.21, 26.95], [0.15, 4.21, 26.94], [3.34, 6.54, 27.33], [-2.44, 3.87, 27.7], [-0.89, 1.82, 27.72], [1.69, 5.32, 27.65], [1.95, 3.8, 46.15], [-3.97, 2.48, 46.51], [-6.21, 5.81, 46.48], [0.69, 7.06, 46.46], [-1.61, 1.16, 43.27], [-5.11, 7.75, 43.16], [2.09, 5.7, 43.17], [1.82, 1.89, 43.17], [1.96, 3.79, 40.05], [-3.95, 2.48, 40.05], [-6.17, 5.66, 40.05], [0.68, 7.2, 40.04], [-1.6, 1.16, 36.91], [-5.1, 7.75, 36.91], [2.1, 5.66, 36.91], [1.83, 1.93, 36.91], [1.99, 3.7, 33.78], [-4.0, 2.43, 33.66], [-6.09, 5.59, 33.8], [0.64, 7.03, 33.66], [-2.73, 1.96, 29.95], [4.51, 3.35, 30.64], [1.49, 5.32, 30.39], [2.54, 1.97, 30.69], [-2.76, 6.44, 46.15], [-8.68, 5.12, 46.51], [-1.51, 3.18, 46.48], [5.4, 4.42, 46.46], [-6.32, 3.8, 43.27], [-0.4, 5.11, 43.16], [-2.62, 8.33, 43.17], [-2.88, 4.53, 43.17], [-2.74, 6.43, 40.05], [-8.66, 5.11, 40.05], [-1.46, 3.03, 40.05], [5.39, 4.56, 40.04], [-6.31, 3.79, 36.91], [-0.39, 5.11, 36.91], [-2.61, 8.3, 36.91], [-2.88, 4.56, 36.91], [-2.8, 6.5, 33.86], [-8.61, 5.12, 33.85], [-1.55, 3.09, 33.64], [5.45, 4.64, 33.96], [0.43, 8.88, 30.55], [-1.04, 5.36, 30.38], [-2.6, 10.27, 30.25], [-3.65, 5.27, 30.34]], "largest_force_eV_per_A": 0.028}, "notes_on_the_results": {"warnings": ["The joined cell has rearranged, moving an atom of Cl in CsICl₂ by 2.0 Å, and another search could end elsewhere."]}, "run_times": ["structure search with the learned potential PET-MAD and D3 (228 atoms): 727 s on 16 vCPUs (AMD EPYC).", "r²SCAN+rVV10 potentials and edges of a bulk crystal in our DFT code, 2 runs (4 to 12 atoms): 6 to 7 s each on 16 vCPUs (AMD EPYC, Intel Xeon).", "HSE06 band edges of a bulk crystal in our DFT code, 2 runs (4 to 12 atoms): 6 to 29 s each on 16 vCPUs (AMD EPYC, Intel Xeon).", "r²SCAN+rVV10 relaxation of a slab in our DFT code, 3 runs (48 to 228 atoms): 21 to 978 s each on 16 vCPUs (AMD EPYC).", "r²SCAN+rVV10 single point of a slab in our DFT code, 3 runs (48 to 228 atoms): 37 to 340 s each on 16 vCPUs (AMD EPYC)."]}